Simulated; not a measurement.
{"material": "Pnnm In₄Se₃(010) on P2₁/c NdS₂(100)", "family": "junctions of semiconductors and insulators", "design": {"substrate": "NdS2", "film": "In4Se3", "fit": 1}, "method": "One abrupt interface between two stoichiometric slabs in vacuum, at 0 K, with the film strained to the substrate. Indices are on the axes of each space group's standard setting. Each crystal was relaxed beforehand in r²SCAN+rVV10 in VASP. The learned potential PET-MAD ranked its faces and endings, and with D3 chose the arrangement, and but for magnetic metals and some other magnets set the film's thinning and inner displacements and each slab's far face, which DFT holds as they are. r²SCAN+rVV10 in our DFT code (PAW, 480 eV, dipole correction) relaxed up to 6 Å on each side of the interface, and the same atoms of each slab alone, for up to three pairs of endings. The values are those of the pair with the highest work of separation less the cost of its two cuts, which is the potential's less what the bare slabs gain in DFT. Band edges are those of the unstrained bulk crystals in HSE06, plus any spin–orbit shift from r²SCAN in VASP, lined up by the atoms' potentials in each slab's middle, and followed to the interface along any field there.", "check_against_measurements": {"summary": "The valence offsets were compared with published measurements on 103 pairs, whatever face was measured, and the conduction offsets on 40, many of them derived from measured gaps. They were 0.91 and 0.93 eV off (root mean square). Half of the valence offsets were within 0.38 eV, but 19 missed by over 1 eV, and the worst by 3.9 eV. Sorted afterwards, those with a face that is said to be made neutral by a partly filled plane, or with a warning of a field, did no better than predicting no change, and those with a gap of over 6 eV were about 1.2 eV off. The work and the dipole are unchecked. About a fifth of the library was added after this comparison: most of its magnets, ordered alloys and semimetals, every crystal of over 24 atoms, and those with Pr, Nd or a noble gas.", "properties": {"valence offset": {"bar": "missed, with a mean error in a change of 0.92 eV, against a bar of 0.35 and 1.76 for predicting no change", "least_change_taken_as_resolved": "0.95 eV"}, "conduction offset": {"bar": "missed, with a mean error in a change of 0.70 eV, against a bar of 0.35 and 1.42 for predicting no change", "least_change_taken_as_resolved": "0.95 eV"}}}, "warnings": ["The 4f electrons of Nd are held in the core, as for a trivalent atom, by pslibrary's PAW files with an added f projector that was set by agreement with VASP.", "In real NdS₂, 4f levels can lie inside this gap, which may then be narrower, and neither code has them.", "Only those faces of In₄Se₃ that have small cells were tried, so it may have one of lower energy.", "Nothing tests how far the two crystals would react in time, or whether this interface could be grown. Other faces, endings or oxygen contents can give very different values."], "caution": "Some of these results are doubtful; see the notes after them.", "substrate": {"formula": "NdS2", "space_group": "P2_1/c", "lattice_lengths_A": [8.099, 4.035, 8.038], "face": "(100)", "cells_in_the_ending": 1, "outer_planes_before_relaxing": "S₂, Nd₂ at 0.7 Å, S₄ at 3.0 Å", "on_the_relaxed_bare_face": "each element's outermost atom lies at a depth of 0.0 Å for S and 0.8 Å for Nd", "hse06_gap_eV": 1.02, "r2scan_rvv10_gap_without_spin_orbit_coupling_eV": 0.57, "spin_orbit_coupling_included": true, "bare_ionisation_energy_eV": 6.01, "bare_electron_affinity_eV": 4.99}, "film": {"formula": "In4Se3", "space_group": "Pnnm", "lattice_lengths_A": [12.372, 15.444, 4.085], "face": "(010)", "cells_in_the_ending": 1, "outer_planes_before_relaxing": "InSe, In at 1.7 Å, Se at 2.6 Å", "on_the_relaxed_bare_face": "each element's outermost atom lies at a depth of 0.0 Å for Se and 0.3 Å for In", "note": "The lattice lengths are the unstrained crystal's, and the bare levels the strained film's.", "hse06_gap_eV": 0.62, "r2scan_rvv10_gap_without_spin_orbit_coupling_eV": 0.45, "spin_orbit_coupling_included": true, "bare_ionisation_energy_eV": 4.83, "bare_electron_affinity_eV": 4.21}, "fit": "2 cells of In₄Se₃(010) on 3 of NdS₂(100), with [001] along [001], in 97.3 Å² and 192 atoms; the film is strained by −1.6% and −2.2% in the plane and +2.3% along its normal", "values": {"valence_offset_eV": 0.83, "conduction_offset_eV": 0.44, "work_of_separation_J_per_m2": 0.42, "shortest_distance_across_A": 3.11, "interface_dipole_eV": -0.35, "alignment": "staggered (type II), with the lower conduction edge in NdS₂ and the higher valence edge in In₄Se₃"}, "standard_errors": {"valence_offset_eV": 0.2, "conduction_offset_eV": 0.2, "interface_dipole_eV": 0.2}, "definitions": {"valence_offset_eV": "The film's valence edge less the substrate's.", "conduction_offset_eV": "The film's conduction edge less the substrate's.", "work_of_separation_J_per_m2": "The energy to part the interface into two relaxed slabs, with the film still strained.", "shortest_distance_across_A": "The shortest distance between an atom of the substrate and one of the film.", "interface_dipole_eV": "How far joining raises the film's levels against the substrate's, from where a common vacuum level puts them.", "standard_errors": "Rough allowances for tied endings, a field in a slab, charge in r²SCAN's bands or a semimetal's gap on the k-mesh. They aren't statistical, and leave out the method's own error."}, "search": ["the learned potential PET-MAD, with D3's dispersion, relaxed 32 placings, and has a work of separation of 0.40 J/m² for this one", "NdS₂ ends, before relaxing and in one cell of its face, in S₂, Nd₂ at 0.7 Å, S₄ at 3.0 Å", "In₄Se₃ ends, before relaxing and in one cell of its face, in InSe, In at 1.7 Å, Se at 2.6 Å", "the potential has no spin, and was given La in place of Nd"], "other_endings": [], "bonding": "shortest distance across 3.11 Å (Se–Nd, the film's atom first); contacts within 1.17 times their covalent radii and 0.7 Å of both atoms' shortest: Se–Nd 2.1 per nm² at 3.11–3.12 Å, In–Nd 2.1 per nm² at 3.46–3.51 Å", "structure": {"cell_A": [[0.0, 8.038, 0.0], [-12.105, 0.0, 0.0], [0.0, 0.0, 64.0]], "symbols": "S S Nd Nd S S S S Nd Nd S S S S Nd Nd S S S S Nd Nd S S S S Nd Nd S S S S Nd Nd S S S S Nd Nd S S S S Nd Nd S S S S Nd Nd S S S S Nd Nd S S S S Nd Nd S S S S Nd Nd S S S S Nd Nd S S S S Nd Nd S S S S Nd Nd S S S S Nd Nd S S S S Nd Nd S S S S Nd Nd S S In Se In Se In In Se Se In In Se In Se In In Se In Se In In Se Se In In Se In Se In In Se In Se In In Se Se In In Se In Se In In Se In Se In In Se Se In In Se In Se In In Se In Se In In Se Se In In Se In Se In In Se In Se In In Se Se In In Se In Se In", "substrate_atoms": 108, "positions_from_the_learned_potential_A": [[-7.0, 1.01, 6.63], [-7.13, 5.04, 6.63], [-4.87, 2.97, 7.47], [-5.22, 6.99, 7.46], [-6.67, 3.16, 9.7], [-7.45, 7.18, 9.71], [-5.43, 4.87, 9.75], [-4.66, 0.85, 9.75], [-7.22, 5.05, 12.02], [-6.9, 1.04, 12.02], [-5.09, 7.02, 12.76], [-5.0, 3.01, 12.76], [-7.02, 1.0, 14.91], [-7.11, 5.02, 14.91], [-4.89, 2.97, 15.65], [-5.2, 6.99, 15.65], [-6.68, 3.15, 17.86], [-7.44, 7.17, 17.86], [-5.43, 4.88, 17.9], [-4.66, 0.86, 17.9], [-7.22, 5.06, 20.11], [-6.9, 1.04, 20.11], [-5.09, 7.03, 20.86], [-5.0, 3.01, 20.86], [-7.02, 1.01, 23.01], [-7.11, 5.02, 23.01], [-4.89, 2.98, 23.75], [-5.2, 6.99, 23.75], [-6.68, 3.17, 26.01], [-7.46, 7.19, 26.02], [-5.41, 4.88, 26.03], [-4.65, 0.86, 26.04], [-7.18, 5.07, 28.26], [-6.84, 1.05, 28.25], [-5.12, 7.02, 29.15], [-4.98, 3.02, 29.16], [-2.96, 1.01, 6.63], [-3.09, 5.04, 6.63], [-0.83, 2.97, 7.47], [-1.18, 6.99, 7.46], [-2.64, 3.16, 9.7], [-3.42, 7.18, 9.71], [-1.39, 4.87, 9.75], [-0.62, 0.85, 9.75], [-3.18, 5.05, 12.02], [-2.87, 1.04, 12.02], [-1.05, 7.02, 12.76], [-0.96, 3.01, 12.76], [-2.98, 1.0, 14.91], [-3.07, 5.02, 14.91], [-0.85, 2.97, 15.65], [-1.17, 6.99, 15.65], [-2.64, 3.15, 17.86], [-3.41, 7.17, 17.86], [-1.39, 4.88, 17.9], [-0.63, 0.86, 17.9], [-3.18, 5.06, 20.11], [-2.87, 1.04, 20.11], [-1.05, 7.03, 20.86], [-0.96, 3.01, 20.86], [-2.98, 1.01, 23.01], [-3.07, 5.02, 23.01], [-0.85, 2.98, 23.75], [-1.17, 6.99, 23.75], [-2.65, 3.16, 26.01], [-3.41, 7.18, 26.01], [-1.4, 4.87, 26.05], [-0.63, 0.86, 26.07], [-3.2, 5.07, 28.29], [-2.88, 1.05, 28.29], [-1.15, 7.03, 29.13], [-1.01, 3.02, 29.11], [-11.03, 1.01, 6.63], [-11.16, 5.04, 6.63], [-8.9, 2.97, 7.47], [-9.25, 6.99, 7.46], [-10.71, 3.16, 9.7], [-11.49, 7.18, 9.71], [-9.46, 4.87, 9.75], [-8.69, 0.85, 9.75], [-11.26, 5.05, 12.02], [-10.94, 1.04, 12.02], [-9.12, 7.02, 12.76], [-9.03, 3.01, 12.76], [-11.05, 1.0, 14.91], [-11.14, 5.02, 14.91], [-8.92, 2.97, 15.65], [-9.24, 6.99, 15.65], [-10.71, 3.15, 17.86], [-11.48, 7.17, 17.86], [-9.46, 4.88, 17.9], [-8.7, 0.86, 17.9], [-11.26, 5.06, 20.11], [-10.94, 1.04, 20.11], [-9.12, 7.03, 20.86], [-9.03, 3.01, 20.86], [-11.05, 1.01, 23.01], [-11.14, 5.02, 23.01], [-8.92, 2.98, 23.75], [-9.24, 6.99, 23.75], [-10.7, 3.16, 26.07], [-11.49, 7.19, 26.05], [-9.48, 4.88, 26.11], [-8.71, 0.85, 26.08], [-11.32, 5.07, 28.35], [-10.99, 1.05, 28.35], [-9.1, 7.04, 29.2], [-8.98, 3.0, 29.21], [-2.19, 7.05, 57.05], [-5.06, 7.04, 57.37], [-5.31, 1.02, 55.71], [-2.72, 1.02, 54.72], [-6.62, 1.01, 53.27], [-2.75, 7.05, 52.87], [-11.28, 1.03, 52.76], [-5.25, 7.04, 52.01], [-8.91, 1.03, 51.68], [-0.38, 7.05, 51.43], [-8.71, 7.05, 49.91], [-5.64, 0.95, 49.57], [-2.73, 1.03, 49.51], [-11.25, 7.07, 48.96], [-2.61, 7.06, 47.8], [-11.14, 1.05, 47.25], [-8.24, 1.14, 47.18], [-5.15, 7.08, 46.85], [-1.17, 7.05, 45.44], [-5.0, 1.05, 45.07], [-8.61, 7.05, 44.75], [-2.56, 1.03, 44.1], [-11.05, 7.09, 43.78], [-7.22, 1.0, 43.42], [-11.2, 1.06, 42.01], [-2.19, 7.17, 41.67], [-5.1, 7.08, 41.59], [-8.67, 1.03, 41.05], [-5.2, 1.05, 39.88], [-8.78, 7.06, 39.35], [-11.69, 6.97, 39.27], [-2.66, 1.03, 38.94], [-6.46, 1.02, 37.42], [-2.86, 7.06, 37.17], [-11.24, 1.02, 36.86], [-5.22, 7.05, 36.1], [-8.76, 1.04, 35.87], [-0.53, 7.05, 35.65], [-8.74, 7.05, 34.09], [-11.32, 7.06, 33.23], [-11.14, 1.03, 31.59], [-8.27, 1.1, 31.48], [-2.19, 3.03, 57.05], [-5.06, 3.03, 57.37], [-5.31, 5.04, 55.71], [-2.72, 5.04, 54.72], [-6.62, 5.03, 53.27], [-2.75, 3.03, 52.87], [-11.28, 5.04, 52.76], [-5.25, 3.02, 52.01], [-8.91, 5.04, 51.68], [-0.38, 3.03, 51.43], [-8.71, 3.03, 49.91], [-5.64, 4.97, 49.57], [-2.73, 5.05, 49.51], [-11.25, 3.05, 48.96], [-2.61, 3.04, 47.8], [-11.14, 5.06, 47.25], [-8.24, 5.16, 47.18], [-5.15, 3.06, 46.85], [-1.17, 3.03, 45.44], [-5.0, 5.07, 45.07], [-8.61, 3.03, 44.75], [-2.56, 5.05, 44.1], [-11.05, 3.07, 43.78], [-7.22, 5.02, 43.42], [-11.2, 5.08, 42.01], [-2.19, 3.15, 41.67], [-5.1, 3.06, 41.59], [-8.67, 5.05, 41.05], [-5.2, 5.07, 39.88], [-8.78, 3.04, 39.35], [-11.69, 2.96, 39.27], [-2.66, 5.05, 38.94], [-6.46, 5.04, 37.42], [-2.86, 3.04, 37.17], [-11.25, 5.03, 36.86], [-5.22, 3.03, 36.09], [-8.76, 5.04, 35.87], [-0.53, 3.02, 35.64], [-8.74, 3.04, 34.07], [-11.32, 3.04, 33.23], [-11.16, 5.05, 31.59], [-8.3, 5.16, 31.54]], "relaxed_positions_A": [[-7.0, 1.01, 6.63], [-7.13, 5.04, 6.63], [-4.87, 2.97, 7.47], [-5.22, 6.99, 7.46], [-6.67, 3.16, 9.7], [-7.45, 7.18, 9.71], [-5.43, 4.87, 9.75], [-4.66, 0.85, 9.75], [-7.22, 5.05, 12.02], [-6.9, 1.04, 12.02], [-5.09, 7.02, 12.76], [-5.0, 3.01, 12.76], [-7.02, 1.0, 14.91], [-7.11, 5.02, 14.91], [-4.89, 2.97, 15.65], [-5.2, 6.99, 15.65], [-6.68, 3.15, 17.86], [-7.44, 7.17, 17.86], [-5.43, 4.88, 17.9], [-4.66, 0.86, 17.9], [-7.22, 5.06, 20.11], [-6.9, 1.04, 20.11], [-5.09, 7.03, 20.86], [-5.0, 3.01, 20.86], [-7.02, 1.01, 23.01], [-7.11, 5.02, 23.01], [-4.89, 2.98, 23.75], [-5.2, 6.99, 23.75], [-6.69, 3.16, 25.95], [-7.44, 7.18, 25.96], [-5.42, 4.88, 25.98], [-4.66, 0.86, 25.98], [-7.2, 5.09, 28.18], [-6.82, 1.06, 28.17], [-5.12, 7.01, 29.03], [-4.97, 3.01, 29.04], [-2.96, 1.01, 6.63], [-3.09, 5.04, 6.63], [-0.83, 2.97, 7.47], [-1.18, 6.99, 7.46], [-2.64, 3.16, 9.7], [-3.42, 7.18, 9.71], [-1.39, 4.87, 9.75], [-0.62, 0.85, 9.75], [-3.18, 5.05, 12.02], [-2.87, 1.04, 12.02], [-1.05, 7.02, 12.76], [-0.96, 3.01, 12.76], [-2.98, 1.0, 14.91], [-3.07, 5.02, 14.91], [-0.85, 2.97, 15.65], [-1.17, 6.99, 15.65], [-2.64, 3.15, 17.86], [-3.41, 7.17, 17.86], [-1.39, 4.88, 17.9], [-0.63, 0.86, 17.9], [-3.18, 5.06, 20.11], [-2.87, 1.04, 20.11], [-1.05, 7.03, 20.86], [-0.96, 3.01, 20.86], [-2.98, 1.01, 23.01], [-3.07, 5.02, 23.01], [-0.85, 2.98, 23.75], [-1.17, 6.99, 23.75], [-2.66, 3.15, 25.94], [-3.4, 7.16, 25.95], [-1.4, 4.89, 25.99], [-0.62, 0.87, 26.02], [-3.22, 5.08, 28.18], [-2.86, 1.07, 28.17], [-1.17, 7.02, 29.02], [-1.03, 3.02, 29.01], [-11.03, 1.01, 6.63], [-11.16, 5.04, 6.63], [-8.9, 2.97, 7.47], [-9.25, 6.99, 7.46], [-10.71, 3.16, 9.7], [-11.49, 7.18, 9.71], [-9.46, 4.87, 9.75], [-8.69, 0.85, 9.75], [-11.26, 5.05, 12.02], [-10.94, 1.04, 12.02], [-9.12, 7.02, 12.76], [-9.03, 3.01, 12.76], [-11.05, 1.0, 14.91], [-11.14, 5.02, 14.91], [-8.92, 2.97, 15.65], [-9.24, 6.99, 15.65], [-10.71, 3.15, 17.86], [-11.48, 7.17, 17.86], [-9.46, 4.88, 17.9], [-8.7, 0.86, 17.9], [-11.26, 5.06, 20.11], [-10.94, 1.04, 20.11], [-9.12, 7.03, 20.86], [-9.03, 3.01, 20.86], [-11.05, 1.01, 23.01], [-11.14, 5.02, 23.01], [-8.92, 2.98, 23.75], [-9.24, 6.99, 23.75], [-10.72, 3.15, 26.0], [-11.48, 7.17, 25.99], [-9.49, 4.89, 26.06], [-8.7, 0.87, 26.02], [-11.35, 5.09, 28.28], [-10.97, 1.07, 28.28], [-9.09, 7.05, 29.06], [-8.97, 2.99, 29.06], [-2.18, 7.05, 56.9], [-5.05, 7.04, 57.22], [-5.3, 1.01, 55.56], [-2.72, 1.02, 54.57], [-6.61, 1.01, 53.12], [-2.74, 7.05, 52.73], [-11.27, 1.02, 52.62], [-5.25, 7.03, 51.86], [-8.91, 1.02, 51.53], [-0.38, 7.05, 51.28], [-8.71, 7.04, 49.76], [-5.64, 0.95, 49.42], [-2.73, 1.02, 49.36], [-11.25, 7.07, 48.81], [-2.61, 7.05, 47.65], [-11.13, 1.04, 47.1], [-8.23, 1.13, 47.03], [-5.15, 7.07, 46.7], [-1.17, 7.04, 45.29], [-4.99, 1.05, 44.93], [-8.6, 7.04, 44.61], [-2.55, 1.02, 43.95], [-11.05, 7.08, 43.64], [-7.21, 0.99, 43.27], [-11.2, 1.05, 41.86], [-2.18, 7.16, 41.52], [-5.09, 7.07, 41.44], [-8.66, 1.03, 40.91], [-5.2, 1.04, 39.74], [-8.78, 7.05, 39.2], [-11.68, 6.97, 39.13], [-2.66, 1.02, 38.8], [-6.4, 1.03, 37.24], [-2.85, 7.05, 37.04], [-11.22, 1.01, 36.67], [-5.18, 7.05, 35.9], [-8.72, 1.02, 35.72], [-0.53, 7.04, 35.48], [-8.72, 7.04, 33.91], [-11.3, 7.05, 33.05], [-11.07, 1.02, 31.39], [-8.22, 1.03, 31.38], [-2.18, 3.03, 56.9], [-5.05, 3.02, 57.22], [-5.3, 5.03, 55.56], [-2.72, 5.03, 54.57], [-6.61, 5.03, 53.12], [-2.74, 3.03, 52.73], [-11.27, 5.04, 52.62], [-5.25, 3.02, 51.86], [-8.91, 5.04, 51.53], [-0.38, 3.03, 51.28], [-8.71, 3.03, 49.76], [-5.64, 4.96, 49.42], [-2.73, 5.04, 49.36], [-11.25, 3.05, 48.81], [-2.61, 3.03, 47.65], [-11.13, 5.06, 47.1], [-8.23, 5.15, 47.03], [-5.15, 3.05, 46.7], [-1.17, 3.03, 45.29], [-4.99, 5.06, 44.93], [-8.6, 3.02, 44.61], [-2.55, 5.04, 43.95], [-11.05, 3.06, 43.64], [-7.21, 5.01, 43.27], [-11.2, 5.07, 41.86], [-2.18, 3.15, 41.52], [-5.09, 3.05, 41.44], [-8.66, 5.05, 40.91], [-5.2, 5.06, 39.74], [-8.78, 3.04, 39.2], [-11.68, 2.95, 39.13], [-2.66, 5.04, 38.8], [-6.4, 5.04, 37.25], [-2.84, 3.03, 37.04], [-11.22, 5.03, 36.67], [-5.17, 3.04, 35.9], [-8.73, 5.03, 35.73], [-0.53, 3.02, 35.48], [-8.72, 3.03, 33.89], [-11.31, 3.03, 33.05], [-11.07, 5.04, 31.39], [-8.23, 5.08, 31.48]], "largest_force_eV_per_A": 0.067}, "notes_on_the_results": {"warnings": ["In r²SCAN's narrower gaps the two crystals' bands overlap, so charge that passes between them may make the offsets too small."]}, "run_times": ["structure search with the learned potential PET-MAD and D3 (192 atoms): 335 s on 16 vCPUs (AMD EPYC).", "r²SCAN+rVV10 potentials and edges of a bulk crystal in our DFT code, 2 runs (12 to 28 atoms): 9 to 11 s each on 16 vCPUs (AMD EPYC).", "HSE06 band edges of a bulk crystal in our DFT code (12 atoms): 29 s on 16 vCPUs (AMD EPYC).", "HSE06 band edges of a bulk crystal in our DFT code (28 atoms): 13 s on 60 vCPUs (AMD EPYC).", "r²SCAN+rVV10 relaxation of a slab in our DFT code, 3 runs (84 to 192 atoms): 146 to 2,778 s each on 16 vCPUs (Intel Xeon).", "r²SCAN+rVV10 single point of a slab in our DFT code, 3 runs (84 to 192 atoms): 122 to 555 s each on 16 vCPUs (Intel Xeon)."]}